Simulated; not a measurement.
{"formula": "HgCd4Po5", "space_group": "R3m", "property": "plasma frequency and Fermi velocity", "method": {"name": "r²SCAN+rVV10", "program": "The DFT code and BoltzTraP2 26.3.1", "known_error": "In our tests on 28 metals, its plasma frequencies missed the measured ones by 13% in the median and were mostly too high, most of all in the magnets Fe and FeSn, at 1.7 and 2.6 times the measured."}, "notes": ["The remaining notes are on the crystal's structure and ground state.", "Nearly all the compounds of Po from which the hull is built are copies of like elements' compounds, so a missing competing phase is likelier than usual."], "caution": "Some of these results are doubtful; see the notes after them.", "values": {"plasma_frequency_eV": null, "rms_fermi_velocity_1e5_m_per_s": null, "resistivity_times_mean_free_path_1e-16_ohm_m2": null}, "structure": {"cell": {"a": 4.747, "c": 58.07}, "sites": [["Hg", "3a", 0, 0, 0], ["Cd", "3a", 0, 0, 0.2], ["Cd", "3a", 0, 0, 0.4001], ["Cd", "3a", 0, 0, 0.5999], ["Cd", "3a", 0, 0, 0.8001], ["Po", "3a", 0, 0, 0.0502], ["Po", "3a", 0, 0, 0.2501], ["Po", "3a", 0, 0, 0.4501], ["Po", "3a", 0, 0, 0.6499], ["Po", "3a", 0, 0, 0.8501]], "relaxed_in": "r²SCAN+rVV10", "starting_structure": "a guess, made by putting other elements into another crystal's structure, with its cell estimated from like compounds, by learned potentials and a fit to DFT's volumes"}, "ground_state": {"method": "r²SCAN+rVV10", "program": "dft", "energy_above_hull_meV_per_atom": 7, "magnetic_order": "none"}, "notes_on_the_results": {"notes": ["BoltzTraP2 interpolated the bands from 3813 irreducible k-points. The sums over the Fermi surface are at 300 K, without spin–orbit coupling. The plasma frequency is Drude's, unscreened. All electrons are taken to have one mean free path λ, which isn't calculated. Correlations that make electrons heavier are left out. The figures below failed a check, so they are only a guide, and aren't given as values.", "The plasma frequency is 0.22 eV in the ab plane and 0.18 along c, with a root mean square of 0.21. The root-mean-square velocity is 3.91 × 10⁵ m/s. On their own k-mesh, these sums have 0.004 states per eV and atom at the Fermi level.", "The resistivity times λ is 5000 × 10⁻¹⁶ Ω m² in the ab plane and 9900 along c, with a harmonic mean of 6000. A product of over 999 isn't given as a value, since it is only rough, and the k-mesh's noise can make it far too low.", "With under 0.02 states per eV and atom at the Fermi level the sums are unsure, since the k-meshes may miss or misjudge such small pockets of carriers. The valence and conduction bands overlap by next to nothing, if at all, so the number of carriers depends strongly on the temperature.", "A plasma frequency under 0.2 eV may be mostly the k-mesh's noise.", "The remaining notes are on the crystal's structure and ground state.", "The ground state's bands, in r²SCAN+rVV10, touch or overlap only slightly, and that functional can close a real gap."]}, "run_times": {"this_property": ["r²SCAN+rVV10 single point with band energies, 12 runs (10 atoms, 169 k-points): from 40 s (bands at 28 k-points) to 17 min (bands at 1,906 k-points) on 16 vCPUs, summing to 46 min.", "BoltzTraP2, band interpolation and Boltzmann transport, 5 runs (10 atoms, 5 bands): from 3 s (28 irreducible k-points) to 10 s (1,169 irreducible k-points) on 4 vCPUs (AMD EPYC), summing to 22 s.", "BoltzTraP2, band interpolation and Boltzmann transport (10 atoms, 5 bands, 3,813 irreducible k-points): 51 s on 32 vCPUs (Intel Xeon).", "Together these used 13 vCPU-hours."]}}